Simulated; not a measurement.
{"subject": "Diffusion of the Al vacancy along the coincidence interface of Al3Sc(111) with Ti-terminated TiN(111)", "series": ["Vacancies, alone or with a guest, diffusing along the coincidence interface of Al3Sc(111) with Ti-terminated TiN(111), in which the moving element changes", "Diffusion of the Al vacancy along interfaces of Al3Sc (L12), in which the liner or cap changes"], "method": "Plane-wave PAW r²SCAN, at a cutoff of 510 eV, with no spin–orbit coupling, zero-point energy, tunnelling or entropy. The periodic cell has 156 sites and one defect, 10.0 Å from its images. Its size is fixed, as are the atoms at its second interface, 14.3 Å away through the Al3Sc and 9.7 Å on the other side. The perfect crystal's cell has 108 sites, and meshes that are about as dense. A learned potential proposed the defect's forms and the hops between them, some of several atoms at once, from 4.5 Å into the Al3Sc, where heights are negative, to 1.0 Å beyond the interface. An optimiser of ours then relaxed on r²SCAN's forces the forms that might be lowest, and the forms and saddles of the lowest routes, aiming at 0.03 eV/Å, on 4 k-points and with a Gaussian smearing of 0.25 eV. Those runs had no spin. Hops in which atoms pass from site to site in a ring round the cell, or that take an antisite about half its width from the rest of the defect, were left out. Each relaxed hop was traced from end to end, in steps that move no atom by more than about 1 Å, so a short one may have no points but its ends and its top. No frequencies were calculated. Each energy is a single point on 28 k-points, with a search for lower electronic states, extrapolated from a smearing of 0.15 eV. There the program solves a few k-points and interpolates to the rest, and the search's trials take a coarser mesh. The other methods are such single points on r²SCAN's deciding structures, on 28 k-points, scaled to their own volume of Al3Sc: PBEsol (480 eV, lengths × 0.9961) and RPBE (480 eV, lengths × 1.0128). Lengths, charges and moments are r²SCAN's. A route is a chain of hops that carries the defect on without end, at least partly along the named direction, and its migration barrier is its highest point over that defect's lowest form. Either element could hop into the vacancy, making antisites near it (up to three in the search's starts), so the defect is any such group that lacks one Al atom, and it travels whole. Routes that need a second vacancy are left out. The clean interface has the crystal's composition, and a strongly bound defect may mean that a real one doesn't. Each migration barrier counts from the lowest state in its own cell, so where the interface binds the mover it can have a higher one than the crystal and still carry more.", "known_errors": "In random cases without a gap, a second search, twice as hard and on another potential, changed the easiest direction's value by 0.03 eV on average (2% of the mean value), and by over 0.1 eV in 4 of 32, and the other direction's by 0.02 eV on average (1% of the mean value), and by over 0.1 eV in 3 of 32. In tests, mostly of metals' grain boundaries, a new search in a cell of about twice the area changed the easiest direction's value by 0.15 eV on average (8% of the mean value), and by over 0.1 eV in 7 of 12, and the other direction's by 0.13 eV on average (6% of the mean value), and by over 0.1 eV in 3 of 11. One ordered boundary or interface at 0 K isn't a real one, which is more disordered and has many routes. ", "lab_check": "This sort missed its lab check, of activation energies along wires' interfaces. Differences between liners or caps were off by 0.39 eV, or 128% of their measured size. Real liners and caps are often amorphous, and ours are crystals.", "clean_interface": {"method": "r²SCAN", "surface_cells_of_wire_and_partner": [1, 4], "angle_between_their_shortest_lattice_vectors_deg": 0.0, "wire_strain_percent": 0, "partner_principal_strains_percent": [-3.4, -3.4], "wire_thickness_A": 14.3, "partner_thickness_A": 9.7, "wire_atoms_in_a_full_layer": 12, "wire_atoms_added_at_the_interface": 0, "wires_outer_layers": [{"atoms": 12, "spacing_from_the_partners_first_layer_A": 2.33}], "pairs_across_the_interface": {"Al-N": {"shortest_A": 3.82}, "Al-Ti": {"shortest_A": 2.82, "within_3.37_A": {"pairs_per_nm2": 31.1, "mean_A": 2.82}}, "Sc-N": {"shortest_A": 4.02}, "Sc-Ti": {"shortest_A": 3.0, "within_3.96_A": {"pairs_per_nm2": 10.4, "mean_A": 3.0}}}, "work_of_separation_J_m2": 3.97, "work_of_parting_one_layer_within_the_wire_J_m2": 2.72, "found_by": "learned potentials' searches over translations and the number of the wire's formula units, with the lowest forms relaxed in r²SCAN. The orientation and termination were chosen, and the interface was kept sharp."}, "in_the_perfect_crystal": [{"defect": "the Al vacancy", "searched": {"PET-MAD": {"starts": 78, "forms": 46, "paths": 24}, "r²SCAN": {"forms": 7, "paths": 1}}, "forms": [{"form": "A", "emptiest_Al_site_before_it_was_emptied": {"neighbours_A": {"Sc": [2.89, 2.89, 2.89, 2.89], "Al": [2.89, 2.89, 2.89, 2.89, 2.89, 2.89, 2.89, 2.89]}, "next_atom_beyond_those_A": 4.09, "Voronoi_volume_A3": 17.1}, "nearest_atom_to_that_site_now_A": 2.86, "over_the_lowest_form_eV": {"r²SCAN": 0.0}}, {"form": "B", "antisites": ["Sc on Al, 2.9 Å from the empty site"], "element_of_the_empty_site": "Sc", "emptiest_Sc_site_before_it_was_emptied": {"neighbours_A": {"Al": [2.89, 2.89, 2.89, 2.89, 2.89, 2.89, 2.89, 2.89, 2.89, 2.89, 2.89, 2.89]}, "next_atom_beyond_those_A": 4.09, "Voronoi_volume_A3": 17.1}, "nearest_atom_to_that_site_now_A": 2.6, "over_the_lowest_form_eV": {"r²SCAN": 1.49}}, {"form": "C", "antisites": ["Sc on Al, 5.0 Å from the empty site"], "element_of_the_empty_site": "Sc", "emptiest_Sc_site_before_it_was_emptied": {"neighbours_A": {"Al": [2.89, 2.89, 2.89, 2.89, 2.89, 2.89, 2.89, 2.89, 2.89, 2.89, 2.89, 2.89]}, "next_atom_beyond_those_A": 4.09, "Voronoi_volume_A3": 17.1}, "nearest_atom_to_that_site_now_A": 2.8, "over_the_lowest_form_eV": {"r²SCAN": 1.73}}, {"form": "D", "antisites": ["Al on Sc, 2.9 Å from the empty site", "Sc on Al, 5.8 Å from the empty site"], "element_of_the_empty_site": "Al", "emptiest_Al_site_before_it_was_emptied": {"neighbours_A": {"Sc": [2.89, 2.89, 2.89, 2.89], "Al": [2.89, 2.89, 2.89, 2.89, 2.89, 2.89, 2.89, 2.89]}, "next_atom_beyond_those_A": 4.09, "Voronoi_volume_A3": 17.1}, "nearest_atom_to_that_site_now_A": 2.59, "over_the_lowest_form_eV": {"r²SCAN": 2.69}}, {"form": "E", "antisites": ["Al on Sc, 2.9 Å from the empty site", "Sc on Al, 2.9 Å from the empty site"], "element_of_the_empty_site": "Al", "emptiest_Al_site_before_it_was_emptied": {"neighbours_A": {"Sc": [2.89, 2.89, 2.89, 2.89], "Al": [2.89, 2.89, 2.89, 2.89, 2.89, 2.89, 2.89, 2.89]}, "next_atom_beyond_those_A": 4.09, "Voronoi_volume_A3": 17.1}, "nearest_atom_to_that_site_now_A": 2.3, "over_the_lowest_form_eV": {"r²SCAN": 2.73}}, {"form": "F", "antisites": ["Al on Sc, 2.9 Å from the empty site", "Sc on Al, 4.1 Å from the empty site"], "element_of_the_empty_site": "Al", "emptiest_Al_site_before_it_was_emptied": {"neighbours_A": {"Sc": [2.89, 2.89, 2.89, 2.89], "Al": [2.89, 2.89, 2.89, 2.89, 2.89, 2.89, 2.89, 2.89]}, "next_atom_beyond_those_A": 4.09, "Voronoi_volume_A3": 17.1}, "nearest_atom_to_that_site_now_A": 2.45, "over_the_lowest_form_eV": {"r²SCAN": 2.78}}, {"form": "G", "antisites": ["Al on Sc, 2.9 Å from the empty site", "Sc on Al, 5.0 Å from the empty site"], "element_of_the_empty_site": "Al", "emptiest_Al_site_before_it_was_emptied": {"neighbours_A": {"Sc": [2.89, 2.89, 2.89, 2.89], "Al": [2.89, 2.89, 2.89, 2.89, 2.89, 2.89, 2.89, 2.89]}, "next_atom_beyond_those_A": 4.09, "Voronoi_volume_A3": 17.1}, "nearest_atom_to_that_site_now_A": 2.51, "over_the_lowest_form_eV": {"r²SCAN": 2.91}}], "main_hops": [{"hop": 1, "between_forms": ["A", "A"], "atoms_that_move_A": [["Al", 2.83]], "Al_at_the_top": {"neighbours_A": {"Al": [2.54, 2.54, 2.95, 2.95], "Sc": [2.77, 2.77]}, "next_atom_beyond_those_A": 3.44, "Voronoi_volume_A3": 21.6, "Bader_charge_e": -0.72}, "top_over_its_two_ends_eV": {"r²SCAN": [1.05, 1.05]}, "top_over_the_lowest_form_eV": {"r²SCAN": 1.05}}], "lowest_route_in_any_direction": {"hops_in_a_repeat": 2, "repeat_A": 4.09, "highest_hop": 1, "migration_barrier_eV": {"r²SCAN": 1.05, "PBEsol": 0.99, "RPBE": 0.91}}}], "at_the_interface": [{"defect": "the Al vacancy", "searched": {"PET-MAD": {"starts": 348, "forms": 252, "paths": 30}, "r²SCAN": {"forms": 8, "paths": 2}}, "forms": [{"form": "A", "emptiest_Al_site_before_it_was_emptied": {"height_A": -3.58, "neighbours_A": {"Sc": [2.83, 2.87, 2.89, 2.89], "Al": [2.85, 2.85, 2.91, 2.91, 2.93, 2.93, 2.96, 2.96]}, "next_atom_beyond_those_A": 4.08, "Voronoi_volume_A3": 17.2}, "nearest_atom_to_that_site_now_A": 2.75, "over_the_lowest_form_eV": {"r²SCAN": 0.0}}, {"form": "B", "emptiest_Al_site_before_it_was_emptied": {"height_A": -1.12, "neighbours_A": {"Al": [2.8, 2.8, 2.96, 2.96, 2.98, 2.98], "Ti": [2.82, 2.82, 2.82], "Sc": [2.9, 2.9, 3.0]}, "next_atom_beyond_those_A": 3.82, "Voronoi_volume_A3": 17.1}, "nearest_atom_to_that_site_now_A": 2.78, "over_the_lowest_form_eV": {"r²SCAN": 0.84}}, {"form": "C", "antisites": ["Al on Sc, 2.8 Å from the empty site", "Sc on Al, 2.9 Å from the empty site"], "element_of_the_empty_site": "Al", "emptiest_Al_site_before_it_was_emptied": {"height_A": -3.58, "neighbours_A": {"Sc": [2.83, 2.87, 2.89, 2.89], "Al": [2.85, 2.85, 2.91, 2.91, 2.93, 2.93, 2.96, 2.96]}, "next_atom_beyond_those_A": 4.08, "Voronoi_volume_A3": 17.2}, "nearest_atom_to_that_site_now_A": 2.52, "over_the_lowest_form_eV": {"r²SCAN": 1.2}}, {"form": "D", "antisites": ["Al on Sc, 5.0 Å from the empty site", "Sc on Al, 5.8 Å from the empty site"], "element_of_the_empty_site": "Al", "emptiest_Al_site_before_it_was_emptied": {"height_A": -3.58, "neighbours_A": {"Sc": [2.83, 2.87, 2.89, 2.89], "Al": [2.85, 2.85, 2.91, 2.91, 2.93, 2.93, 2.96, 2.96]}, "next_atom_beyond_those_A": 4.08, "Voronoi_volume_A3": 17.2}, "nearest_atom_to_that_site_now_A": 2.74, "over_the_lowest_form_eV": {"r²SCAN": 1.36}}, {"form": "E", "antisites": ["Al on Sc, 5.0 Å from the empty site", "Sc on Al, 2.9 Å from the empty site"], "element_of_the_empty_site": "Al", "emptiest_Al_site_before_it_was_emptied": {"height_A": -3.58, "neighbours_A": {"Sc": [2.83, 2.87, 2.89, 2.89], "Al": [2.85, 2.85, 2.91, 2.91, 2.93, 2.93, 2.96, 2.96]}, "next_atom_beyond_those_A": 4.08, "Voronoi_volume_A3": 17.2}, "nearest_atom_to_that_site_now_A": 2.62, "over_the_lowest_form_eV": {"r²SCAN": 1.42}}, {"form": "F", "antisites": ["Al on Sc, 5.0 Å from the empty site", "Sc on Al, 5.0 Å from the empty site"], "element_of_the_empty_site": "Al", "emptiest_Al_site_before_it_was_emptied": {"height_A": -3.58, "neighbours_A": {"Sc": [2.83, 2.87, 2.89, 2.89], "Al": [2.85, 2.85, 2.91, 2.91, 2.93, 2.93, 2.96, 2.96]}, "next_atom_beyond_those_A": 4.08, "Voronoi_volume_A3": 17.2}, "nearest_atom_to_that_site_now_A": 2.74, "over_the_lowest_form_eV": {"r²SCAN": 1.47}}, {"form": "G", "antisites": ["Al on Sc, 2.8 Å from the empty site", "Sc on Al, 5.8 Å from the empty site"], "element_of_the_empty_site": "Al", "emptiest_Al_site_before_it_was_emptied": {"height_A": -3.58, "neighbours_A": {"Sc": [2.83, 2.87, 2.89, 2.89], "Al": [2.85, 2.85, 2.91, 2.91, 2.93, 2.93, 2.96, 2.96]}, "next_atom_beyond_those_A": 4.08, "Voronoi_volume_A3": 17.2}, "nearest_atom_to_that_site_now_A": 2.76, "over_the_lowest_form_eV": {"r²SCAN": 1.6}}], "main_hops": [{"hop": 1, "between_forms": ["A", "A"], "atoms_that_move_A": [["Al", 2.73]], "Al_at_the_top": {"height_A": -3.27, "neighbours_A": {"Al": [2.53, 2.53, 2.94, 2.94], "Sc": [2.8, 2.81]}, "next_atom_beyond_those_A": 3.53, "Voronoi_volume_A3": 21.6}, "top_over_its_two_ends_eV": {"r²SCAN": [0.79, 0.79]}, "top_over_the_lowest_form_eV": {"r²SCAN": 0.79}}, {"hop": 2, "between_forms": ["A", "A"], "atoms_that_move_A": [["Al", 2.96]], "Al_at_the_top": {"height_A": -3.99, "neighbours_A": {"Al": [2.52, 2.56, 2.85, 2.86], "Sc": [2.74, 2.81]}, "next_atom_beyond_those_A": 3.62, "Voronoi_volume_A3": 21.6}, "top_over_its_two_ends_eV": {"r²SCAN": [1.13, 1.13]}, "top_over_the_lowest_form_eV": {"r²SCAN": 1.13}}], "lowest_route_along_[10-1]": {"hops_in_a_repeat": 2, "repeat_A": {"[10-1]": 2.89, "[-12-1]": 5.01}, "highest_hop": 2, "migration_barrier_eV": {"r²SCAN": 1.13, "PBEsol": 1.09, "RPBE": 0.98}}, "lowest_route_along_[-12-1]": {"hops_in_a_repeat": 2, "repeat_A": {"[10-1]": 2.89, "[-12-1]": 5.01}, "highest_hop": 2, "migration_barrier_eV": {"r²SCAN": 1.13, "PBEsol": 1.09, "RPBE": 0.98}}}], "result": {"in the perfect crystal": {"migration_barrier_eV": {"r²SCAN": 1.05, "PBEsol": 0.99, "RPBE": 0.91}}, "along [10-1]": {"migration_barrier_eV": {"r²SCAN": 1.13, "PBEsol": 1.09, "RPBE": 0.98}}, "along [-12-1]": {"migration_barrier_eV": {"r²SCAN": 1.13, "PBEsol": 1.09, "RPBE": 0.98}}, "segregation_energy_eV_negative_if_bound": {"r²SCAN": 0.14, "PBEsol": 0.17, "RPBE": 0.16}, "easiest_top_over_the_lowest_state_in_the_perfect_crystal_eV": {"r²SCAN": 1.27, "PBEsol": 1.26, "RPBE": 1.14}, "easiest_direction_less_the_perfect_crystal_eV": {"r²SCAN": 0.08, "PBEsol": 0.1, "RPBE": 0.07}, "agreement": "The methods agree on the sign. In r²SCAN, PBEsol and RPBE the migration barrier is higher along the interface. They span 0.03 eV, or 30% of the largest.", "with_the_segregation_energy_counted": {"about": "That difference plus the segregation energy is the change in the activation energy of the flux that this defect carries, while it's dilute and in equilibrium with the perfect crystal. A strongly bound one soon fills its sites, and then gains less. Another defect may carry more.", "easiest_direction_less_the_perfect_crystal_eV": {"r²SCAN": 0.22, "PBEsol": 0.27, "RPBE": 0.23}, "agreement": "The methods agree on the sign. In r²SCAN, PBEsol and RPBE that flux has a higher activation energy along the interface. They span 0.05 eV, or 19% of the largest."}, "log10_rates": {"about": "The common logarithm of (kT/h) exp(−E/kT), per second, with that migration barrier as E. The prefactor is assumed, and entropies and correlation are left out, so it may be off by a few powers of ten. It's for a defect that is already there.", "at_100_C": {"easiest direction": {"r²SCAN": -2.4, "PBEsol": -1.8, "RPBE": -0.3, "spread": 2.1}, "perfect crystal": {"r²SCAN": -1.3, "PBEsol": -0.5, "RPBE": 0.6, "spread": 1.9}}, "at_400_C": {"easiest direction": {"r²SCAN": 4.7, "PBEsol": 5.0, "RPBE": 5.8, "spread": 1.1}, "perfect crystal": {"r²SCAN": 5.3, "PBEsol": 5.7, "RPBE": 6.3, "spread": 1.0}}}}, "structures": {"of": "the Al vacancy, at the interface, relaxed in r²SCAN", "cell_A": [[8.6688, 5.0049, 0.0], [-8.6688, 5.0049, 0.0], [0.0, 0.0, 23.9776]], "interface_at_z_A": 11.99, "symbols": "Sc N N N N Ti Ti Ti Ti Sc N N N N Ti Ti Ti Ti Sc N N N N Ti Ti Ti Ti Al Al Al Al Al Al Al Al Al Sc Sc Sc Sc Sc Ti Ti Ti Ti N N N N Ti Ti Ti Ti N N N N Ti Ti Ti Ti Sc Sc Sc Sc Sc Ti Ti Ti Ti N N N N Ti Ti Ti Ti N N N N Ti Ti Ti Ti Sc Sc Sc Sc Sc Ti Ti Ti Ti N N N N Ti Ti Ti Ti N N N N Ti Ti Ti Ti Al Al Al Al Al Al Al Al Al Al Al Al Al Al Al Al Al Al Al Al Al Al Al Al Al Al Al Al Al Al Al Al Al Al Al Al Al Al Al Al Al Al Al Al", "lowest_form_A": [[1.44, 4.17, 23.0], [1.44, 0.84, 19.34], [2.9, 3.34, 19.35], [4.33, 0.85, 19.35], [-0.01, 3.34, 19.35], [0.01, 0.01, 20.51], [1.44, 2.5, 20.51], [2.88, 0.01, 20.51], [-1.45, 2.51, 20.58], [-1.45, 9.18, 23.0], [-1.45, 5.84, 19.34], [0.01, 8.34, 19.35], [1.44, 5.85, 19.35], [-2.9, 8.34, 19.35], [-2.88, 5.01, 20.51], [-1.45, 7.5, 20.51], [-0.01, 5.01, 20.51], [-4.34, 7.51, 20.58], [4.33, 9.18, 23.0], [4.33, 5.84, 19.34], [5.79, 8.34, 19.35], [7.22, 5.85, 19.35], [2.88, 8.34, 19.35], [2.9, 5.01, 20.51], [4.33, 7.5, 20.51], [5.77, 5.01, 20.51], [1.44, 7.51, 20.58], [0.05, 1.64, 22.81], [-1.45, 4.23, 22.81], [2.84, 1.64, 22.81], [-2.84, 6.65, 22.81], [-4.34, 9.23, 22.81], [-0.05, 6.65, 22.81], [2.94, 6.65, 22.81], [1.44, 9.23, 22.81], [5.73, 6.65, 22.81], [-1.45, 2.51, 1.29], [1.43, 0.85, 3.66], [1.43, 4.18, 6.04], [-1.47, 2.52, 8.43], [1.44, 0.83, 10.68], [2.9, 0.0, 13.17], [-1.44, 2.5, 13.1], [5.78, 0.0, 13.16], [1.45, 2.51, 13.17], [1.44, 4.18, 14.33], [-0.01, 1.67, 14.33], [-1.44, 4.16, 14.32], [2.9, 1.68, 14.34], [0.0, 3.34, 15.56], [4.34, 0.83, 15.56], [2.89, 3.34, 15.57], [1.45, 0.84, 15.56], [1.44, 2.51, 16.84], [0.0, 0.0, 16.84], [-1.44, 2.51, 16.84], [2.89, 0.0, 16.84], [0.0, 1.67, 18.12], [1.44, 4.18, 18.12], [2.89, 1.67, 18.12], [-1.44, 4.18, 18.12], [-4.34, 7.51, 1.28], [-1.46, 5.85, 3.66], [-1.46, 9.2, 6.05], [-4.36, 7.52, 8.41], [-1.4, 5.82, 10.62], [0.01, 5.0, 13.15], [-4.33, 7.51, 13.12], [2.89, 5.01, 13.17], [-1.44, 7.51, 13.16], [-1.44, 9.18, 14.33], [-2.89, 6.68, 14.33], [-4.33, 9.17, 14.33], [0.01, 6.68, 14.32], [-2.88, 8.35, 15.56], [1.45, 5.84, 15.56], [0.0, 8.35, 15.56], [-1.44, 5.84, 15.55], [-1.44, 7.51, 16.84], [-2.89, 5.01, 16.84], [-4.33, 7.51, 16.84], [0.0, 5.01, 16.84], [-2.89, 6.68, 18.12], [-1.44, 9.18, 18.12], [-0.0, 6.68, 18.12], [-4.34, 9.18, 18.12], [1.44, 7.52, 1.29], [4.31, 5.85, 3.66], [4.31, 9.18, 6.05], [1.43, 7.53, 8.43], [4.34, 5.86, 10.68], [5.79, 5.0, 13.17], [1.45, 7.51, 13.1], [8.66, 5.0, 13.17], [4.34, 7.52, 13.17], [4.34, 9.18, 14.33], [2.89, 6.68, 14.33], [1.45, 9.17, 14.33], [5.79, 6.68, 14.33], [2.9, 8.35, 15.56], [7.23, 5.84, 15.56], [5.78, 8.35, 15.56], [4.34, 5.84, 15.56], [4.34, 7.51, 16.84], [2.89, 5.01, 16.84], [1.45, 7.51, 16.84], [5.78, 5.01, 16.84], [2.89, 6.68, 18.12], [4.33, 9.18, 18.12], [5.78, 6.68, 18.12], [1.44, 9.18, 18.12], [2.86, 0.02, 1.3], [1.44, 2.49, 1.3], [0.01, 0.02, 1.3], [2.88, 3.34, 3.67], [4.32, 0.86, 3.67], [-0.02, 3.35, 3.68], [-0.02, 1.72, 6.06], [-1.46, 4.2, 6.06], [2.88, 1.69, 6.03], [1.41, 2.58, 8.44], [2.81, 5.0, 8.43], [2.86, 3.36, 10.89], [4.35, 0.8, 10.87], [0.06, 3.36, 10.87], [-0.02, 5.02, 1.3], [-1.45, 7.49, 1.3], [-2.88, 5.02, 1.3], [-0.01, 8.35, 3.69], [1.43, 5.85, 3.68], [-2.91, 8.35, 3.67], [-2.93, 6.7, 6.02], [-4.36, 9.18, 6.03], [-0.03, 6.68, 6.06], [-2.89, 10.0, 8.4], [-1.46, 7.55, 8.39], [-0.04, 10.02, 8.41], [-0.05, 8.34, 10.85], [1.46, 5.79, 10.87], [-2.85, 8.35, 10.87], [5.75, 5.03, 1.3], [4.33, 7.49, 1.3], [2.9, 5.02, 1.3], [5.78, 8.35, 3.69], [7.21, 5.86, 3.68], [2.87, 8.35, 3.68], [2.84, 6.68, 6.06], [1.42, 9.18, 6.04], [5.77, 6.7, 6.04], [2.9, 10.02, 8.4], [4.31, 7.54, 8.41], [5.75, 10.01, 8.39], [5.76, 8.39, 10.85], [7.22, 5.78, 10.87], [2.94, 8.38, 10.87]], "top_of_the_easiest_route_A": [[1.44, 4.17, 23.0], [1.44, 0.84, 19.34], [2.9, 3.34, 19.35], [4.33, 0.85, 19.35], [-0.01, 3.34, 19.35], [0.01, 0.01, 20.51], [1.44, 2.5, 20.51], [2.88, 0.01, 20.51], [-1.45, 2.51, 20.58], [-1.45, 9.18, 23.0], [-1.45, 5.84, 19.34], [0.01, 8.34, 19.35], [1.44, 5.85, 19.35], [-2.9, 8.34, 19.35], [-2.88, 5.01, 20.51], [-1.45, 7.5, 20.51], [-0.01, 5.01, 20.51], [-4.34, 7.51, 20.58], [4.33, 9.18, 23.0], [4.33, 5.84, 19.34], [5.79, 8.34, 19.35], [7.22, 5.85, 19.35], [2.88, 8.34, 19.35], [2.9, 5.01, 20.51], [4.33, 7.5, 20.51], [5.77, 5.01, 20.51], [1.44, 7.51, 20.58], [0.05, 1.64, 22.81], [-1.45, 4.23, 22.81], [2.84, 1.64, 22.81], [-2.84, 6.65, 22.81], [-4.34, 9.23, 22.81], [-0.05, 6.65, 22.81], [2.94, 6.65, 22.81], [1.44, 9.23, 22.81], [5.73, 6.65, 22.81], [-1.44, 2.5, 1.27], [1.45, 0.83, 3.66], [1.41, 4.18, 6.06], [-1.45, 2.48, 8.39], [1.44, 0.87, 10.68], [2.89, 0.01, 13.18], [-1.45, 2.51, 13.1], [5.77, 0.0, 13.16], [1.44, 2.52, 13.17], [1.44, 4.18, 14.34], [-0.01, 1.68, 14.33], [-1.45, 4.17, 14.33], [2.89, 1.68, 14.34], [0.0, 3.34, 15.56], [4.33, 0.84, 15.56], [2.89, 3.34, 15.57], [1.44, 0.84, 15.56], [1.44, 2.51, 16.84], [-0.0, 0.0, 16.84], [-1.45, 2.51, 16.84], [2.89, 0.0, 16.84], [0.0, 1.67, 18.12], [1.44, 4.18, 18.12], [2.89, 1.67, 18.12], [-1.45, 4.18, 18.12], [-4.33, 7.51, 1.28], [-1.45, 5.84, 3.62], [-1.45, 9.21, 6.05], [-4.31, 7.49, 8.42], [-1.44, 5.87, 10.67], [0.01, 5.0, 13.16], [-4.34, 7.51, 13.12], [2.88, 5.01, 13.18], [-1.45, 7.52, 13.18], [-1.45, 9.18, 14.34], [-2.9, 6.68, 14.34], [-4.34, 9.18, 14.34], [0.01, 6.68, 14.34], [-2.89, 8.35, 15.57], [1.44, 5.84, 15.56], [-0.0, 8.35, 15.57], [-1.44, 5.84, 15.56], [-1.45, 7.51, 16.84], [-2.89, 5.01, 16.84], [-4.34, 7.51, 16.84], [-0.0, 5.01, 16.84], [-2.89, 6.68, 18.12], [-1.45, 9.18, 18.12], [-0.0, 6.68, 18.12], [-4.34, 9.18, 18.12], [1.44, 7.51, 1.28], [4.32, 5.84, 3.66], [4.36, 9.18, 6.06], [1.41, 7.49, 8.42], [4.34, 5.87, 10.68], [5.78, 5.01, 13.17], [1.44, 7.51, 13.12], [8.66, 5.01, 13.17], [4.34, 7.52, 13.17], [4.33, 9.18, 14.34], [2.88, 6.68, 14.34], [1.44, 9.17, 14.34], [5.79, 6.68, 14.33], [2.89, 8.35, 15.57], [7.22, 5.84, 15.56], [5.78, 8.35, 15.56], [4.33, 5.84, 15.56], [4.33, 7.51, 16.84], [2.89, 5.01, 16.84], [1.44, 7.51, 16.84], [5.78, 5.01, 16.84], [2.89, 6.68, 18.12], [4.33, 9.18, 18.12], [5.78, 6.68, 18.12], [1.44, 9.18, 18.12], [2.87, 0.01, 1.3], [1.45, 2.47, 1.28], [0.02, 0.01, 1.3], [2.89, 3.33, 3.67], [4.34, 0.85, 3.68], [0.03, 3.33, 3.63], [0.02, 1.66, 6.04], [-1.45, 3.98, 5.82], [2.91, 1.67, 6.06], [1.44, 2.59, 8.44], [2.85, 5.0, 8.42], [2.85, 3.38, 10.88], [4.33, 0.79, 10.88], [0.02, 3.39, 10.84], [-0.02, 5.02, 1.29], [-1.45, 7.48, 1.29], [-2.87, 5.02, 1.29], [0.0, 8.35, 3.66], [1.44, 5.85, 3.67], [-2.89, 8.35, 3.66], [-2.9, 6.71, 6.0], [-4.35, 9.15, 6.03], [-0.0, 6.7, 6.0], [-2.94, 10.04, 8.38], [-1.45, 7.77, 8.53], [0.04, 10.04, 8.38], [-0.03, 8.37, 10.89], [1.45, 5.8, 10.88], [-2.87, 8.37, 10.89], [5.76, 5.02, 1.3], [4.33, 7.47, 1.28], [2.9, 5.01, 1.3], [5.74, 8.34, 3.63], [7.22, 5.86, 3.68], [2.88, 8.34, 3.67], [2.86, 6.67, 6.06], [1.46, 9.15, 6.03], [5.75, 6.67, 6.04], [2.93, 10.01, 8.42], [4.33, 7.59, 8.43], [7.22, 10.27, 7.99], [5.75, 8.4, 10.84], [7.22, 5.79, 10.86], [2.92, 8.38, 10.88]]}, "run_times": ["search for forms and paths on the learned potential PET-MAD (155 atoms): 992 s on 16 vCPUs (AMD EPYC).", "r²SCAN relaxations of forms, paths and saddles in the DFT code, 13 runs (107 to 155 atoms): 177 to 929 s each on 8 vCPUs (AMD EPYC, Intel Xeon).", "search for forms and paths on the learned potential PET-MAD, 5 runs (107 to 155 atoms): 3 to 563 s each on 8 vCPUs (AMD EPYC, Intel Xeon).", "r²SCAN single point, with a search for lower electronic states, in the DFT code, 8 runs (155 atoms): 558 to 3,244 s each on 16 vCPUs (AMD EPYC, Intel Xeon).", "r²SCAN single point, with a search for lower electronic states, in the DFT code (155 atoms): 51 s on one H100.", "PBEsol stresses of the perfect crystal, for its lattice, in the DFT code (4 atoms): 5 s on 16 vCPUs (AMD EPYC).", "PBEsol single point, with a search for lower electronic states, in the DFT code, 2 runs (155 atoms): 318 to 340 s each on 16 vCPUs (AMD EPYC, Intel Xeon).", "RPBE stresses of the perfect crystal, for its lattice, in the DFT code (4 atoms): 5 s on 16 vCPUs (AMD EPYC).", "RPBE single point, with a search for lower electronic states, in the DFT code, 2 runs (155 atoms): 303 to 685 s each on 16 vCPUs (AMD EPYC, Intel Xeon).", "r²SCAN single point, with a search for lower electronic states, in the DFT code (156 atoms): 36 s on one H200.", "PBEsol single point, with a search for lower electronic states, in the DFT code (156 atoms): 19 s on one H200.", "RPBE single point, with a search for lower electronic states, in the DFT code (156 atoms): 25 s on one H200.", "r²SCAN single point, with a search for lower electronic states, in the DFT code, 9 runs (107 to 108 atoms): 312 to 865 s each on 8 vCPUs (AMD EPYC, Intel Xeon).", "PBEsol single point, with a search for lower electronic states, in the DFT code, 3 runs (107 to 108 atoms): 115 to 160 s each on 8 vCPUs (AMD EPYC, Intel Xeon).", "RPBE single point, with a search for lower electronic states, in the DFT code, 3 runs (107 to 108 atoms): 118 to 154 s each on 8 vCPUs (AMD EPYC)."]}